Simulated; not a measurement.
{"formula": "Sr5P3F", "space_group": "P6_3/mcm", "property": "infrared spectrum", "method": {"name": "r²SCAN+rVV10, from the harmonic vibrations at Γ and the Born charges, with the response to a field in r²SCAN", "program": "dft", "known_error": "In our tests of r²SCAN on 200 measured infrared and Raman lines of 41 crystals, half of the frequencies were within 1.6% and nine in ten within 7%, soft ones worst, but no intensity was compared with a measurement."}, "notes": ["Only a few kinds of bond are examined in naming a mode's motion, so it may also stretch others.", "The lines are at their harmonic, transverse frequencies, and a negative one is imaginary. Stability away from Γ wasn't calculated. Intensities are areas, averaged over directions and for a mole of the formula as it's written. A relative one has the largest as 100, and is null where symmetry forbids the line. Brackets give the direction of the field that is absorbed. Only the main shares of the kinetic energy are given.", "The remaining notes are on the crystal's structure and ground state.", "The gap in r²SCAN+rVV10 is typically 20 to 30% too narrow, by our tests."], "caution": "Some of these results are doubtful; see the notes after them.", "values": {"infrared_active_lines": 8, "strongest_line_cm-1": 221, "its_intensity_km_per_mol": 2333, "total_intensity_km_per_mol": 4388, "highest_polar_longitudinal_frequency_cm-1": 311, "lines": [{"frequency_cm-1": -20, "symmetry": "E1g", "relative_intensity": null, "raman_active": true, "kinetic_energy": "Sr 97%"}, {"frequency_cm-1": 34, "symmetry": "A2u (∥ c)", "relative_intensity": 16, "raman_active": false, "kinetic_energy": "Sr 74%, P 26%"}, {"frequency_cm-1": 60, "symmetry": "E2u", "relative_intensity": null, "raman_active": false, "kinetic_energy": "Sr 94%"}, {"frequency_cm-1": 75, "symmetry": "E2g", "relative_intensity": null, "raman_active": true, "kinetic_energy": "Sr 99%"}, {"frequency_cm-1": 89, "symmetry": "B1u", "relative_intensity": null, "raman_active": false, "kinetic_energy": "Sr 74%, F 21%", "motion": "stretches Sr–F"}, {"frequency_cm-1": 95, "symmetry": "B1g", "relative_intensity": null, "raman_active": false, "kinetic_energy": "Sr 100%"}, {"frequency_cm-1": 97, "symmetry": "A2u (∥ c)", "relative_intensity": 10, "raman_active": false, "kinetic_energy": "F 94%", "motion": "stretches Sr–F"}, {"frequency_cm-1": 100, "symmetry": "E1g", "relative_intensity": null, "raman_active": true, "kinetic_energy": "Sr 98%"}, {"frequency_cm-1": 106, "symmetry": "E2g", "relative_intensity": null, "raman_active": true, "kinetic_energy": "Sr 92%"}, {"frequency_cm-1": 106, "symmetry": "E2u", "relative_intensity": null, "raman_active": false, "kinetic_energy": "Sr 97%"}, {"frequency_cm-1": 112, "symmetry": "E1u (⊥ c)", "relative_intensity": 6, "raman_active": false, "kinetic_energy": "Sr 93%"}, {"frequency_cm-1": 114, "symmetry": "B2g", "relative_intensity": null, "raman_active": false, "kinetic_energy": "Sr 95%"}, {"frequency_cm-1": 117, "symmetry": "A2g", "relative_intensity": null, "raman_active": false, "kinetic_energy": "Sr 90%"}, {"frequency_cm-1": 128, "symmetry": "E2u", "relative_intensity": null, "raman_active": false, "kinetic_energy": "P 79%, F 19%"}, {"frequency_cm-1": 135, "symmetry": "E1u (⊥ c)", "relative_intensity": 22, "raman_active": false, "kinetic_energy": "Sr 70%, F 24%"}, {"frequency_cm-1": 144, "symmetry": "A2u (∥ c)", "relative_intensity": 27, "raman_active": false, "kinetic_energy": "P 57%, Sr 41%"}, {"frequency_cm-1": 145, "symmetry": "B2u", "relative_intensity": null, "raman_active": false, "kinetic_energy": "Sr 98%"}, {"frequency_cm-1": 158, "symmetry": "A1g", "relative_intensity": null, "raman_active": true, "kinetic_energy": "Sr 100%"}, {"frequency_cm-1": 166, "symmetry": "A2g", "relative_intensity": null, "raman_active": false, "kinetic_energy": "Sr 89%"}, {"frequency_cm-1": 169, "symmetry": "E2g", "relative_intensity": null, "raman_active": true, "kinetic_energy": "Sr 91%"}, {"frequency_cm-1": 180, "symmetry": "B1u", "relative_intensity": null, "raman_active": false, "kinetic_energy": "Sr 91%"}, {"frequency_cm-1": 182, "symmetry": "E1u (⊥ c)", "relative_intensity": 6, "raman_active": false, "kinetic_energy": "F 53%, Sr 35%", "motion": "stretches Sr–F"}, {"frequency_cm-1": 184, "symmetry": "E2u", "relative_intensity": null, "raman_active": false, "kinetic_energy": "F 78%, P 16%", "motion": "stretches Sr–F"}, {"frequency_cm-1": 184, "symmetry": "B1u", "relative_intensity": null, "raman_active": false, "kinetic_energy": "F 70%, Sr 29%", "motion": "stretches Sr–F"}, {"frequency_cm-1": 187, "symmetry": "E1g", "relative_intensity": null, "raman_active": true, "kinetic_energy": "P 95%"}, {"frequency_cm-1": 210, "symmetry": "B2g", "relative_intensity": null, "raman_active": false, "kinetic_energy": "P 95%"}, {"frequency_cm-1": 221, "symmetry": "E1u (⊥ c)", "relative_intensity": 100, "raman_active": false, "kinetic_energy": "P 78%, Sr 22%"}, {"frequency_cm-1": 226, "symmetry": "A2g", "relative_intensity": null, "raman_active": false, "kinetic_energy": "P 78%, Sr 22%"}, {"frequency_cm-1": 226, "symmetry": "E2g", "relative_intensity": null, "raman_active": true, "kinetic_energy": "P 94%"}, {"frequency_cm-1": 234, "symmetry": "B1u", "relative_intensity": null, "raman_active": false, "kinetic_energy": "P 87%"}, {"frequency_cm-1": 251, "symmetry": "A1g", "relative_intensity": null, "raman_active": true, "kinetic_energy": "P 100%"}, {"frequency_cm-1": 259, "symmetry": "E2g", "relative_intensity": null, "raman_active": true, "kinetic_energy": "P 89%"}, {"frequency_cm-1": 266, "symmetry": "E1u (⊥ c)", "relative_intensity": 2, "raman_active": false, "kinetic_energy": "P 85%"}, {"frequency_cm-1": 267, "symmetry": "B2u", "relative_intensity": null, "raman_active": false, "kinetic_energy": "P 98%"}]}, "structure": {"cell": {"a": 8.726, "c": 6.895}, "sites": [["Sr", "4d", "1/3", "2/3", 0], ["Sr", "6g", 0.2471, 0, 0.25], ["P", "6g", 0.6078, 0, 0.25], ["F", "2b", 0, 0, 0]], "relaxed_in": "r²SCAN+rVV10", "starting_structure": "a guess, made by putting other elements into another crystal's structure, and relaxing or resizing it with learned potentials"}, "ground_state": {"method": "r²SCAN+rVV10", "program": "dft", "energy_above_hull_meV_per_atom": 0, "magnetic_order": "none"}, "notes_on_the_results": {"notes": ["By symmetry, the optical modes are 2A1g + 3E1g + 5E2g, seen in Raman spectra alone; 3A2u + 5E1u, seen in infrared spectra alone; and 3A2g + B1g + 4B1u + 2B2g + 2B2u + 4E2u, seen in neither.", "The Born charges, as means over directions and each element's atoms, are 2.30 for Sr, −3.21 for P and −1.85 for F.", "The lowest vibration at Γ, at 20i cm⁻¹, is too near zero to tell whether the crystal would distort."]}, "run_times": {"this_property": ["r²SCAN+rVV10 finite-difference Γ-point phonons with their ground state, 2 runs (18 atoms): 78 s (80 k-points) and 3.4 min (252 k-points) on 16 vCPUs (AMD EPYC).", "r²SCAN DFPT permittivity and Born charges with their ground state (18 atoms, 80 k-points, 175-point k-mesh for the density and further k-points of its own for the field's response): 75 s on 16 vCPUs (AMD EPYC).", "Together these used 95 vCPU-minutes."]}}